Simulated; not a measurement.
{"property": "segregation of a dopant, solute or vacancy to a planar fault", "host": "GaAs", "host_structure": "zinc-blende", "fault": "coherent twin boundary on (1 1 1)", "guest": "O on a site of As, at a charge of +1", "series": ["Guests on sites of As at the coherent twin boundary on (1 1 1) in zinc-blende GaAs"], "definition": "A segregation energy is that of the cell with the guest at a site, less that with it at the reference, 7.8 Å from the fault's middle. A negative one means that the fault binds the guest. The twin is a rotated one, which keeps the crystal's polarity. The cell has a uniform background of opposite charge, and no free carriers. The record is for this charge alone, which needn't be the stable one. The fault is polar: in r²SCAN an electron's potential energy steps by +0.001 eV across it, as the height rises towards the cation face. So a positive guest lies 0.001 eV higher anywhere below the fault, until free carriers screen the step. Its energies are shifted to count from the crystal on the other side, with the repeated cell's own field taken out. Every method takes r²SCAN's step, so they agree more than they otherwise would. ", "method": "r²SCAN in VASP 6.6.1, with plane waves and PAW, in a fixed periodic cell of 240 sites, in which the faults lie 16 Å apart and the guest 13.9 Å from its images. The learned potential PET-MAD, which knows no charge, relaxed 20 starts, with the guest or its neighbours pushed off each site. r²SCAN relaxed every atom, from each ideal site and from a form off it, and from six pushes of the guest or a neighbour, shaken and without symmetry. It took the PAW files As, Ga and O, and our own optimiser moved the atoms. Any Bader charges are critic2's, on VASP's grid, and any moments are within the PAW spheres. The plane waves had a cutoff of 500 eV, with Gaussian smearing of 0.01 eV, and energies are taken to zero width. The k-mesh was 2×2×1, shifted off Γ. Each final structure was run with and without spin, unless it had closed shells and a gap of over 0.4 eV, and the lower state kept. HSE06 and PBEsol repeated the main sites as single points on r²SCAN's structures, at 500 and 500 eV. The structures were scaled by 1.002 for PBEsol, which brings the pure host to that functional's own volume. HSE06 began from r²SCAN's spin, at the one k-point (¼, ¼, ¼) and with a coarser grid for the orbitals, and its energies add r²SCAN's change from those to its own mesh and grid. There is no spin–orbit coupling, and no vibration or temperature. Neighbours are listed out to 3.00 Å, or to 1.22 times the nearest one's distance if that is more. The clean fault's and the perfect crystal's values are from smaller cells, with their own meshes and cutoffs. VASP's warning BRMIX is harmless where it comes from starting a charged cell with neutral atoms' densities.", "known_errors": "No segregation energy has been checked against a measurement. Wider or longer cells moved ten guests' energies by 0.003 eV (3%) on average, and at most by 0.019. A search with about three times the starts, and harder shakes, changed one of 32 cases drawn at random by over 0.01 eV: an interstitial H, by 0.08. None of those guests had a lone pair. Any checks and tests that are quoted were made in another program, our DFT code, on like cells. On 33 cases in semiconductors, the two programs' segregation energies differed on average by 0.005 eV (2%) in r²SCAN and 0.004 (2%) in HSE06, and at most by 0.04 of 1.5 eV.", "segregation_energy_on_the_site_nearest_the_fault's_middle_eV": {"r2SCAN": -0.051, "HSE06": -0.056, "PBEsol": -0.057}, "agreement": "The methods agree on the sign. They span 0.006, or 11% of their mean size.", "sites": [{"height_ang": 1.23, "segregation_energy_eV": {"r2SCAN": -0.051, "HSE06": -0.056, "PBEsol": -0.057}, "r2SCAN": {"without_the_guest": {"stacking": "hexagonal", "neighbours_ang": "3 Ga at 2.456, 1 Ga at 2.469"}, "neighbours_ang": "3 Ga at 2.016", "move_off_the_site_ang": 0.53, "bader_charge_e": -1.2, "gap_on_a_mesh_that_misses_the_band_edges_eV": 1.06}}, {"height_ang": -2.06, "segregation_energy_eV": {"r2SCAN": 0.009, "HSE06": 0.011, "PBEsol": 0.008}, "r2SCAN": {"without_the_guest": {"stacking": "cubic", "neighbours_ang": "4 Ga at 2.457"}, "neighbours_ang": "3 Ga at 2.019", "move_off_the_site_ang": 0.5, "bader_charge_e": -1.2, "gap_on_a_mesh_that_misses_the_band_edges_eV": 0.98}}, {"height_ang": 4.51, "segregation_energy_eV": {"r2SCAN": 0.008}, "r2SCAN": {"without_the_guest": {"stacking": "cubic", "neighbours_ang": "4 Ga at 2.455"}, "neighbours_ang": "3 Ga at 2.020", "move_off_the_site_ang": 0.48, "bader_charge_e": -1.2, "gap_on_a_mesh_that_misses_the_band_edges_eV": 1.04}}, {"height_ang": -5.33, "segregation_energy_eV": {"r2SCAN": -0.001}, "r2SCAN": {"without_the_guest": {"stacking": "cubic", "neighbours_ang": "4 Ga at 2.456"}, "neighbours_ang": "3 Ga at 2.020", "move_off_the_site_ang": 0.49, "bader_charge_e": -1.2, "gap_on_a_mesh_that_misses_the_band_edges_eV": 1.04}}, {"height_ang": 7.78, "role": "the reference", "stands_at_eV": 0.0, "r2SCAN": {"without_the_guest": {"stacking": "cubic", "neighbours_ang": "4 Ga at 2.456"}, "neighbours_ang": "3 Ga at 2.021", "move_off_the_site_ang": 0.49, "bader_charge_e": -1.2, "gap_on_a_mesh_that_misses_the_band_edges_eV": 1.05}}], "clean_fault_r2SCAN": {"energy_mJ_per_m2": 24.1, "expansion_along_the_normal_ang": 0.014, "volume_for_each_site_ang3": 22.83}, "perfect_crystal_r2SCAN": {"space_group": "F-43m (216)", "unstrained_cell_to_which_the_indices_refer": {"a_ang": 5.672, "b_ang": 5.672, "c_ang": 5.672, "alpha": 90.0, "beta": 90.0, "gamma": 90.0}, "bulk_modulus_at_fixed_shape_and_sites_GPa": 74, "unstrained_gap_on_its_own_denser_mesh_eV": 0.98}, "structures_r2SCAN": {"about": "The atoms are those nearest the guest, in Å from it, with z along the fault's normal.", "cell_ang": [[12.032, -6.947, 0.0], [0.0, 13.893, 0.0], [0.0, 0.0, 32.775]], "at_a_height_of_1.23_ang": ["O 0.000 0.000 0.000", "Ga 0.311 -1.813 0.824", "Ga -1.415 1.176 0.824", "Ga 0.282 0.163 -1.991", "Ga 2.832 1.635 1.138", "As -1.601 -3.201 0.147", "As -3.573 0.214 0.147", "As 0.399 -2.069 -3.050", "As -1.592 1.381 -3.050", "As -1.493 1.364 3.322", "As 0.434 -1.975 3.323", "As 2.367 -3.101 0.159", "As -1.502 3.601 0.159", "As 2.317 1.338 -2.966", "Ga -3.606 -2.082 0.993", "Ga -1.616 -3.254 -2.314", "Ga -3.626 0.228 -2.314", "As 2.460 1.420 3.492", "As 2.435 3.787 0.157", "As 4.497 0.215 0.157"], "at_the_reference": ["O 0.000 0.000 0.000", "Ga 0.289 -1.825 0.816", "Ga -1.436 1.163 0.816", "Ga 0.270 0.157 -1.998", "Ga 2.780 1.606 1.128", "As -1.623 -3.215 0.132", "As -3.596 0.204 0.132", "As -1.641 -0.946 -3.079", "As 0.402 -1.993 3.314", "As -1.526 1.346 3.314", "As 2.311 -0.904 -2.997", "As 0.372 2.456 -2.997", "As 2.333 -3.130 0.148", "As -1.545 3.587 0.148", "Ga -3.630 -2.095 0.971", "Ga -1.646 -3.271 -2.315", "Ga -3.656 0.212 -2.315", "As 4.459 0.206 0.142", "As 2.407 3.760 0.142", "As 2.424 1.401 3.484"]}, "run_times": ["r²SCAN relaxation of the perfect crystal, in VASP (2 atoms): 119 s on 16 vCPUs (AMD EPYC).", "r²SCAN relaxation of a fault, with single points of it and of the perfect crystal, in VASP, 2 runs (20 to 44 atoms): 1,407 to 1,869 s each on 32 vCPUs (AMD EPYC).", "a search of a guest's sites and forms on the learned potential PET-MAD (240 atoms): 55 s on 16 vCPUs (Intel Xeon).", "r²SCAN runs of the wide cell without a guest, in VASP, 2 runs (240 atoms): 1,647 to 3,618 s each on 32 vCPUs (AMD EPYC).", "r²SCAN relaxation and single point of a guest at one site, in VASP, 40 runs (240 atoms): 6,596 to 45,641 s each on 32 vCPUs (AMD EPYC, Intel Xeon).", "HSE06 single points on r²SCAN's structures, in VASP, 3 runs (240 atoms): 6,158 to 11,141 s each on 32 vCPUs (AMD EPYC).", "PBEsol search for the perfect crystal's volume, in VASP (2 atoms): 22 s on 16 vCPUs (Intel Xeon).", "PBEsol single points on r²SCAN's structures, in VASP, 3 runs (240 atoms): 1,030 to 1,209 s each on 32 vCPUs (AMD EPYC, Intel Xeon)."]}